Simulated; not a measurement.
{"title": "Diffusion of Ag through ZrC, as an interstitial", "series": ["Ag in conducting carbides, between the sites", "Guests in ZrC, between the sites"], "method": "Plane-wave PAW DFT in our DFT code, in a neutral periodic cell of the ideal crystal, of fixed size, at 0 K, with no zero-point energy or spin–orbit coupling. The learned potential PET-OMat-S 1.0 proposed starting structures, and gives none of the values. r²SCAN relaxed them with quicker settings: a 2×2×2 k-mesh, a smearing of 0.2 eV, coarser grids, larger cores for a host's late metals, and plane waves that fade out around 390 eV. r²SCAN's energies are single points at those structures, on a 5×5×5 mesh (interpolated from a coarser one) with that cutoff at 450 eV and a search for lower electronic and magnetic states, and are extrapolated from a smearing of 0.1 eV to none. PBEsol, RPBE and optB86b-vdW gave single points on the coarse mesh, with spin only where r²SCAN has moments and with those structures stretched to each one's own lattice, and take r²SCAN's correction for the mesh. HSE06 did likewise at r²SCAN's lattice, for r²SCAN's lowest form and highest saddle alone, though a hybrid on so coarse a mesh is unreliable in a conductor.", "search": "The potential found 9 forms and tried 57 paths between them. r²SCAN then made 12 relaxations, screened the saddles that could matter by single points, and made 3 climbing-image elastic bands, from bent starts. No saddle's vibrations were calculated. The search lets the guest push out a host atom that stays near, but adds no other defect to the ideal crystal. This is diffusion through the perfect lattice, while in a real film grain boundaries are often much faster.", "definitions": "The migration barrier is the highest saddle of the lowest path found on which the guest can travel without end, over the defect's lowest form. The highest saddle over the guest's own element is the solution energy plus the barrier. The guest comes from face-centred cubic Ag. The host's formation energy takes its carbon from diamond. A relaxation volume is by how much the defect would swell a free crystal, and directions are on the conventional cell's three axes.", "known_errors": "Interstitials' barriers in compounds haven't been checked against measurements. In tests, a final mesh 1.6 times as dense moved 9 barriers by 0.01 eV on average (0.4% of their size, and 0.03 eV at most), and 21 vacancies' formation energies by 0.03 eV on average (1.4% of their size, and 0.13 eV at most). Cells of twice the size moved 14 barriers by 0.09 eV on average (3.0% of their size, and 0.39 eV at most), and 12 vacancies' formation energies by 0.07 eV on average (2.3% of their size, and 0.29 eV at most). VASP in our DFT code's place moved 7 barriers by 0.01 eV on average (0.3% of their size, and 0.02 eV at most), and 4 vacancies' formation energies by 0.01 eV on average (0.3% of their size, and 0.02 eV at most). The search can miss a lower path or form. Of 53 routes that a test searched again, twice as hard and with other potentials, 4 ended with a saddle or a resting form over 0.1 eV lower, and 2 with one that much higher, by up to 23% of the barrier. ", "host": {"name": "ZrC", "structure": "rock salt", "space_group": "Fm-3m (225)", "r²SCAN lattice constants, Å": [4.712, 4.712, 4.712], "r²SCAN bulk modulus, GPa": 230, "supercell": "128 sites, at least 13.33 Å from their images", "formation energy, eV per atom": {"r²SCAN": -1.06, "PBEsol": -0.93, "RPBE": -0.92, "optB86b-vdW": -0.99}, "r²SCAN mean Bader charges, e": {"Zr": 2.0, "C": -2.0}, "r²SCAN chemical potentials, in eV from the pure elements'": {"Zr-rich (where C vacancies cost nothing)": {"Zr": -0.98, "C": -1.14}, "C-rich": {"Zr": -2.13, "C": 0.0}}}, "values": {"migration barrier, eV": {"r²SCAN": 2.48, "PBEsol": 2.89, "RPBE": 2.69, "optB86b-vdW": 2.66, "HSE06": 2.86}, "solution energy, eV": {"r²SCAN": 7.25, "PBEsol": 6.9, "RPBE": 6.95, "optB86b-vdW": 7.13}, "highest saddle over the guest's own element, eV": {"r²SCAN": 9.72, "PBEsol": 9.8, "RPBE": 9.64, "optB86b-vdW": 9.79}, "directions": "That barrier is for travel in all three dimensions.", "with the guest never resting on a host atom's site": {"lowest such form over the lowest of all, eV": {"r²SCAN": 1.55, "PBEsol": 2.0, "RPBE": 1.83, "optB86b-vdW": 1.8}, "migration barrier from that form, eV": {"r²SCAN": 0.93, "PBEsol": 0.89, "RPBE": 0.86, "optB86b-vdW": 0.86}}, "agreement": "r²SCAN, PBEsol, RPBE and optB86b-vdW put the migration barrier from 2.48 to 2.89 eV, a spread of 17% of r²SCAN's value."}, "rates": {"about": "Each is log₁₀ of a rate in s⁻¹, as ν exp(−E/kT) with that functional's energy. ν is 2.7 THz, the frequency in a sine-shaped well of the limiting hop's r²SCAN height, length and mass. That leaves out the entropy and the number of equivalent hops, which can add two or more decades, and an error of 0.1 eV is 0.75 decades at 400 °C.", "one interstitial's passages over the highest saddle": {"100 °C": {"r²SCAN": -21.0, "PBEsol": -26.6, "RPBE": -23.9, "optB86b-vdW": -23.5}, "400 °C": {"r²SCAN": -6.1, "PBEsol": -9.2, "RPBE": -7.7, "optB86b-vdW": -7.5}, "800 °C": {"r²SCAN": 0.8, "PBEsol": -1.1, "RPBE": -0.2, "optB86b-vdW": -0.1}}}, "the lowest form, in r²SCAN": {"form": "The guest is on a site of C, 0.16 Å from its centre. Empty or shared site: C (3.2 Å from the guest). An atom of C (2.5 Å from the guest) lies off the sites, 1.26 Å from an atom of C. An atom of C (3.6 Å from the guest) lies off the sites, 1.26 Å from an atom of C.", "guest's nearest atoms' distances, Å": {"C": [2.55, 3.26, 3.26, 3.28, 3.28], "Zr": [2.58, 2.6, 2.6, 2.61, 2.67, 2.69]}, "guest's Bader charge, e": -0.75, "guest's Bader volume, Å³": 18.7, "guest's moment, μB": 0.0, "relaxation volume, Å³": 26.9, "atoms around the guest (x y z from it, Å)": "C -2.04 0.00 -1.53; Zr 0.19 0.00 -2.57; Zr 0.12 -2.60 0.12; Zr 0.12 2.60 0.13; Zr -2.57 0.00 0.46; Zr 2.66 0.00 0.12; Zr 0.12 0.00 2.69; C 0.11 -2.35 -2.26; C 0.11 2.35 -2.26; C -2.26 -2.38 0.16; C -2.26 2.38 0.15; C 2.47 0.00 -2.28; C 2.46 2.36 0.10; C 2.47 -2.36 0.10; C 0.12 2.36 2.47; C 0.12 -2.36 2.47; C -2.23 0.00 2.61; C 2.47 0.00 2.45"}, "the highest saddle, in r²SCAN": {"on a hop in which": "the guest moves 2.35 Å", "guest's nearest atoms' distances, Å": {"C": [2.0, 2.01], "Zr": [2.28, 2.28]}, "guest's Bader charge, e": -0.11, "guest's Bader volume, Å³": 13.8, "guest's moment, μB": 0.0, "relaxation volume, Å³": 26.3, "atoms around the guest (x y z from it, Å)": "C 0.00 1.42 -1.42; C 0.00 -1.42 1.42; Zr 0.00 1.61 1.62; Zr 0.00 -1.62 -1.61; Zr 2.31 1.20 -1.20; Zr -2.31 1.20 -1.21; Zr 2.31 -1.21 1.21; Zr -2.31 -1.21 1.21; C 2.32 1.23 1.23; C -2.32 -1.23 -1.23; C -2.32 1.23 1.24; C 2.32 -1.24 -1.23"}, "path": {"about": "Energies here are r²SCAN's with the quicker settings, over form A, which is the lowest with the final ones. These hops can be repeated without end, and each round advances the guest by 1.67 Å along [1 0 -1] on average.", "forms": {"A": {"energy, eV": 0.0, "form": "The guest is on a site of C, 0.16 Å from its centre. Empty or shared site: C (3.2 Å from the guest). An atom of C (2.5 Å from the guest) lies off the sites, 1.26 Å from an atom of C. An atom of C (3.6 Å from the guest) lies off the sites, 1.26 Å from an atom of C."}, "B": {"energy, eV": 1.5, "form": "The guest lies off the sites, 2.04 Å from the nearest."}}, "hops": [{"from": "B", "to": "B", "in which": "the guest moves 2.35 Å", "top, eV": 2.4}]}, "run_times": ["r²SCAN relaxation of the perfect supercell, in our DFT code (128 atoms): 56 s on 16 vCPUs (AMD EPYC).", "r²SCAN single points at the full cutoff, on the fine mesh with a search for lower electronic states, and on the coarse mesh, in our DFT code, 5 runs (128 to 129 atoms): 455 to 1,028 s each on 16 vCPUs (AMD EPYC, Intel Xeon).", "single points in PBEsol, RPBE, optB86b-vdW, in our DFT code, 2 runs (128 to 129 atoms): 121 to 1,849 s each on 8 vCPUs (AMD EPYC, Intel Xeon).", "relaxations of a reference crystal or molecule in each functional, in our DFT code, 8 runs (1 to 8 atoms): 5 to 16 s each on 8 vCPUs (AMD EPYC, Intel Xeon).", "a search for forms and paths with the learned potential PET-OMat-S 1.0, which only proposes structures (129 atoms): 922 s on 8 vCPUs (Intel Xeon).", "a stretch of the search for the lowest path, which is many r²SCAN relaxations and elastic bands, in our DFT code, 2 runs (129 atoms): 2 to 3,799 s each on 16 vCPUs (AMD EPYC).", "single points in HSE06, in our DFT code (129 atoms): 53 s on one H100."]}